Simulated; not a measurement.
{"film": "amorphous In–Ga–Zn oxide (In:Ga:Zn = 2:1:1)", "defect": "an added N₂ molecule", "series": "N₂ molecules in amorphous In–Ga–Zn oxide (In:Ga:Zn = 2:1:1), from site to site", "method": "Plane-wave PAW DFT in our DFT code, at the one k-point (¼, ¼, ¼) and at the film's own fixed lattice. r²SCAN found the structures, with the middle of a smooth cutoff at 330 eV in the searches and then at 540 eV. HSE06, DD-PBE0 and HISS are single points at those structures, at 510 eV. DD-PBE0 has 1/ε∞ = 0.267 of exact exchange, by the film's calculated ε∞, and HISS is a double range-separated hybrid. An even number of electrons was relaxed without spin, and then tested for a lower magnetic state in r²SCAN, but not in the hybrids. \"HSE06, relaxed\" is no single point, but has each structure converged again in HSE06. At each charge DFT relaxed starting structures about the site. Where a first round of those gave a form of the wanted sort, with an even number of electrons, a learned potential proposed more. The lowest form of that sort was taken, which needn't be the lowest in the cell. Where hops were searched, it then settled, step by step, into any lower minimum that it reaches with its charge kept, either over less than 0.2 eV or, if that minimum is no hop away, by a way no higher than its lowest hop. The film wasn't annealed about it. Only whole, neutral N₂ was searched. The first starts lay within about 3.5 Å of the chosen O, and were followed wherever they relaxed to. No dispersion correction was added, which would lower a molecule's energy in the film. Its turning and rattling are treated as harmonic vibrations, which is crude in a wide void. A formation energy counts from the free molecule at rest. The edges are from a 2×2×2 mesh through Γ. Electrons that spread over more than a quarter of the atoms are the band's, and give no value. Atoms' charges and spins, lengths and harmonic wavenumbers are r²SCAN's, the last with all but the defect's own atoms held. A free energy adds the ideal gases, those atoms' modes and an O₂'s spin states, less the chosen O's three modes for each O of the film that those atoms include or replace, and no other change in the film's vibrations or edges. To see whether the glass itself had relaxed, each of r²SCAN's forms was undone and relaxed, which can miss a gain. A form one hop away wasn't, and may include one. It's the end of a hop that was recorded, and others may end lower. In, Ga and Zn count as bonded to O, F or N within 2.65, 2.35 and 2.5 Å, and to Cl within 0.35 more. Two anions are bonded within 2.1 Å, or 2.3 with Cl. A metal's count of O leaves out an added O₂. Its bond to O is broken or made if it passes that length by 0.15 Å on both sides. Coordinates are in Å from the middle of the defect's anions, or from the O that has most of a lone hole, as are a form's distances to the chosen site and to other forms. The film's change leaves out any atom that is added or taken out, with its bonds.", "film's_making": "The film is modelled by 8 cubic, periodic and stoichiometric cells of 171 atoms, with no surface and no hydrogen of their own. A learned potential cooled each from a melt, at 10 K/ps from 1,900 to 700 K, at no pressure. r²SCAN relaxed the cells to zero pressure, though a cube keeps a shear stress of about 1 GPa, and aged them: it put a vacancy (neutral, and +2) or a proton at each O, or a hydride beside each metal atom, relaxed, undid that and relaxed again, and kept any form that was over 0.04 eV lower with no O–O or metal–metal bond. A wider search can still find lower ones. A sputtered or ALD film isn't made so, and its structure may differ.", "known_errors": "At 30 sites of ten such defects in three compositions, r²SCAN's search was repeated with up to twice the starts and other random shakes. Of their 55 forms, 51 kept their energy within 0.05 eV. The other four differed by 0.3 to 0.5 eV (20 to 35% of r²SCAN's mean gap), two each way, so a search can miss a lower form. In cells four times as large, relaxed again in r²SCAN at the lower cutoff and with no new search, 55 formation energies moved by 0.13 eV, and 39 levels by 0.12 (root mean squares; both about 9% of that gap). Those of charged added O, of two holes and of two trapped electrons moved by up to 0.5. At the same structures, 16 r²SCAN levels differed in VASP by 0.04 eV, and 47 formation energies by 0.08 (root mean squares; 3 and 6% of that gap).", "lab_check": "No energy or level of this defect in an amorphous film was compared with a measurement, so those and their trends with composition are unchecked.", "cell": {"atoms": "In36 Ga18 Zn18 O99", "side_Å": 12.94, "film's_density_g/cm³": 6.1}, "site": "cell 8, site 95, an O that was chosen beside its cell's widest void", "cell's_gap_eV": {"r²SCAN": 1.18, "HSE06": 2.25, "DD-PBE0": 3.1, "HISS": 3.16, "HSE06, relaxed": 2.33}, "charges": [{"charge": "0", "starting_structures": "27", "it_is": "an N₂ molecule", "bonds": ["N–N at 1.095 Å"], "its_anions": [{"atom": "N", "its_metals_(and_how_many_O_each_has)": "none", "Bader_charge_e": 0.0}, {"atom": "N", "its_metals_(and_how_many_O_each_has)": "Zn at 2.43 Å (4 O)", "Bader_charge_e": -0.07}], "from_the_chosen_site_Å": 2.89, "film's_change": {"furthest_move": "O by 0.11 Å"}, "atoms_within_3.5_Å_xyz": "N -0.21 0.21 0.46; N 0.21 -0.21 -0.46; O -2.58 1.01 -0.45; Zn 1.71 0.08 -2.35; O 0.03 -2.94 0.12; O 0.03 -1.39 2.62; O 1.74 2.11 1.28; Zn 1.34 2.74 -0.51; O 2.74 1.17 -1.11; Zn -1.68 2.73 -0.01; Ga -3.36 -0.63 0.21; Ga 3.22 1.08 0.71; O -0.27 3.18 -1.42", "its_own_atoms'_wavenumbers_cm⁻¹": [2383, 207, 189, 159, 153, 116], "formation_energy_eV": {"r²SCAN": 0.23, "HSE06": 0.54, "DD-PBE0": 0.52, "HISS": 0.41, "HSE06, relaxed": 0.53}, "to_add_for_a_free_energy_eV": {"against": "1 bar of N₂", "100 °C": 0.58}}], "note_on_the_runs": "A run of rough relaxations has up to four, with the time of all and the steps of the longest.", "run_times": ["rough r²SCAN relaxations of a search, in our DFT code, 8 runs (171 to 173 atoms): 214 to 3,973 s each on 4 vCPUs (AMD EPYC, Intel Xeon).", "relaxations with a learned potential, and not DFT (173 atoms): 8 s on one shared H100.", "r²SCAN relaxation and single point, in our DFT code, 2 runs (171 to 173 atoms): 231 to 283 s each on 8 vCPUs (AMD EPYC).", "single points in HSE06, DD-PBE0, HISS, with the search for lower states, in our DFT code (173 atoms): 43 s on one H100.", "HSE06 relaxation and single point, in our DFT code (173 atoms): 26 s on one H100.", "r²SCAN force constants by finite differences, in our DFT code, 2 runs (171 to 173 atoms): 479 to 545 s each on 8 vCPUs (Intel Xeon).", "the molecule N₂ in each method, with its modes, in our DFT code (2 atoms): 489 s on 8 vCPUs (Intel Xeon).", "rough r²SCAN relaxations of a search, in our DFT code (171 atoms): 51 s on 8 vCPUs (AMD EPYC).", "single points in HSE06, DD-PBE0, HISS, with the search for lower states, in our DFT code (171 atoms): 50 s on one H200.", "HSE06 relaxation and single point, in our DFT code (171 atoms): 29 s on one H200.", "single points in r²SCAN, HSE06, DD-PBE0, HISS, with the search for lower states, in our DFT code (171 atoms): 142 s on one H100.", "single points in HSE06, with the search for lower states, in our DFT code (171 atoms): 44 s on one H200."]}